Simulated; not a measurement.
{"series": "Wet etching by H₂F₃⁻, with 3 further water molecules: Si–NHSiH₃, with NH₂ or F on the centre", "what_changes": "the number of F groups on the centre", "about": "These values are gathered from the members' own records, and the series may have further members that aren't given here. A pair of members is compared in the methods that have both. The methods disagree on it if two put it in opposite orders, each by more than any stated margin, and it's otherwise too close to tell if one is within that margin. Signs are counted likewise. A percentage is null where the mean size is within the margin. Agreement between methods doesn't show that they're right.", "quantities": [{"quantity": "the free-energy barrier at 25 °C, in kJ/mol, as the largest rise from the separate reactants, their complex or an intermediate", "methods_and_checks": ["Each cluster is a free molecule, whose name gives the bond that breaks after a dash, or as atoms 1 and 2 of its SMILES, and one step's rate isn't a film's etch rate. The functionals' values are def2-TZVPD single points by PySCF 2.15.1, in SMD water unless another continuum is named, on B3LYP-D4's structures, which a learned potential proposed, and with B3LYP-D4's vibrations. Any CCSD(T) is Psi4 1.11's DLPNO, with MP2's correction to the basis limit and ωB97M-V's solvation. The separate reactants are the cluster alone, and the etchant with its waters, each at 1 mol/L but for water, which is pure. Every method's barrier is along the path whose top is the lowest found by ωB97M-V, though it may start from a minimum beside that path, and every method's highest free energy is on that same path, which needn't be the lowest by the other methods. These calculations missed their check against measurements. ωB97M-V's barriers are 13 kJ/mol (17%) off on average for molecules in water, and order 49 of 53 clearly different pairs rightly, but its differences are about as far off as the measured ones are large. Against films' etch rates it's 27 kJ/mol (30%) off for Si, Ge and their compounds, and 44 (54%) too low for metals' oxides. It orders only 24 of 35 clear pairs of films rightly, and wrongly makes nitride faster than silica in dilute HF, and Ge slower than Si in H₂O₂."]}, {"quantity": "the path's highest free energy above the separate reactants at 25 °C, in kJ/mol", "methods_and_checks": ["Each cluster is a free molecule, whose name gives the bond that breaks after a dash, or as atoms 1 and 2 of its SMILES, and one step's rate isn't a film's etch rate. The functionals' values are def2-TZVPD single points by PySCF 2.15.1, in SMD water unless another continuum is named, on B3LYP-D4's structures, which a learned potential proposed, and with B3LYP-D4's vibrations. Any CCSD(T) is Psi4 1.11's DLPNO, with MP2's correction to the basis limit and ωB97M-V's solvation. The separate reactants are the cluster alone, and the etchant with its waters, each at 1 mol/L but for water, which is pure. Every method's barrier is along the path whose top is the lowest found by ωB97M-V, though it may start from a minimum beside that path, and every method's highest free energy is on that same path, which needn't be the lowest by the other methods. These calculations missed their check against measurements. ωB97M-V's barriers are 13 kJ/mol (17%) off on average for molecules in water, and order 49 of 53 clearly different pairs rightly, but its differences are about as far off as the measured ones are large. Against films' etch rates it's 27 kJ/mol (30%) off for Si, Ge and their compounds, and 44 (54%) too low for metals' oxides. It orders only 24 of 35 clear pairs of films rightly, and wrongly makes nitride faster than silica in dilute HF, and Ge slower than Si in H₂O₂."], "members": [{"member": "Si(NH₂)₂F–NHSiH₃", "ωB97M-V": 34.8, "PBE0-D3(BJ)": 37.9, "r²SCAN-D4": 24.7, "LC-ωPBE-D3(BJ)": 38.7, "ωB97M-V in C-PCM": 50.3}, {"member": "SiF₃–NHSiH₃", "ωB97M-V": 27.8, "PBE0-D3(BJ)": 33.4, "r²SCAN-D4": 22.4, "LC-ωPBE-D3(BJ)": 33.3, "ωB97M-V in C-PCM": 36.9}], "agreement": {"margin": 4.0, "all methods": {"on_each_member's_sign": {"agree": 2, "disagree": 0}, "on_each_pair's_order": {"agree": 0, "disagree": 0, "too_close_to_tell": 1}}, "PBE0-D3(BJ) against ωB97M-V": {"on_each_member's_sign": {"agree": 2, "disagree": 0}, "on_each_pair's_order": {"agree": 1, "disagree": 0}, "mean_difference": 4.35, "mean_absolute_difference_as_percent_of_the_mean_size": 13.9, "mean_absolute_difference_in_changes_between_members_as_percent_of_their_mean_size": 35.7}, "r²SCAN-D4 against ωB97M-V": {"on_each_member's_sign": {"agree": 2, "disagree": 0}, "on_each_pair's_order": {"agree": 0, "disagree": 0, "too_close_to_tell": 1}, "mean_difference": -7.75, "mean_absolute_difference_as_percent_of_the_mean_size": 24.8, "mean_absolute_difference_in_changes_between_members_as_percent_of_their_mean_size": 67.1}, "LC-ωPBE-D3(BJ) against ωB97M-V": {"on_each_member's_sign": {"agree": 2, "disagree": 0}, "on_each_pair's_order": {"agree": 1, "disagree": 0}, "mean_difference": 4.7, "mean_absolute_difference_as_percent_of_the_mean_size": 15.0, "mean_absolute_difference_in_changes_between_members_as_percent_of_their_mean_size": 22.9}, "ωB97M-V in C-PCM against ωB97M-V": {"on_each_member's_sign": {"agree": 2, "disagree": 0}, "on_each_pair's_order": {"agree": 1, "disagree": 0}, "mean_difference": 12.3, "mean_absolute_difference_as_percent_of_the_mean_size": 39.3, "mean_absolute_difference_in_changes_between_members_as_percent_of_their_mean_size": 91.4}}}]}